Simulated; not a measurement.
{"series": "O replaced by S (18 for each (1×1) cell), on bare (111) faces of the class: oxide", "what_changes": "the material, and with it the slab's cell and thickness", "about": "These values are gathered from the members' own records, and the series may have further members that aren't given here. A pair of members is compared in the methods that have both. The methods disagree on it if two put it in opposite orders, each by more than any stated margin, and it's otherwise too close to tell if one is within that margin. Signs are counted likewise. A percentage is null where the mean size is within the margin. Agreement between methods doesn't show that they're right.", "quantities": [{"quantity": "the mean energy of O(surface) + H₂S(g) → S(surface) + H₂O(g), in eV", "methods_and_checks": ["r²SCAN+rVV10, on the lowest structures that a search on learned potentials and DFT's relaxations found. A mean or a change counts from the starting surface. RPBE, rev-vdW-DF2 and HSE06 are single points on the r²SCAN+rVV10 structures and lattice, and of those only rev-vdW-DF2 has dispersion. The cell keeps the untreated lattice, so a modified layer can be strained. Energies have no zero-point, thermal or spin–orbit terms, and none is a barrier. These values haven't been checked against measurements."], "members": [{"member": "bare bixbyite In₂O₃(111), at 10.1 per nm²", "note": "Back bonds broken in the cell, besides those of the atoms that were exchanged: 1. Added atoms that lie beneath a neighbour: 5. Atoms other than H, N, O, S and halogens that lie over 1.2 Å from the starting places that they best match: 3 In (up to 1.8 Å; 1 lifted by over 1.5 Å, and at most 1.7).", "r²SCAN+rVV10": -0.58, "RPBE": -0.55, "rev-vdW-DF2": -0.62, "HSE06": -0.72}, {"member": "bare bixbyite Y₂O₃(111), at 9.3 per nm²", "note": "Back bonds broken in the cell, besides those of the atoms that were exchanged: 2. Added atoms that lie beneath a neighbour: 7. Atoms other than H, N, O, S and halogens that lie over 1.2 Å from the starting places that they best match: 6 Y (up to 4.2 Å; 2 lifted by over 1.5 Å, and at most 2.5).", "r²SCAN+rVV10": 0.17, "RPBE": 0.27, "rev-vdW-DF2": 0.25, "HSE06": 0.13}], "agreement": {"margin": 0.03, "all methods": {"on_each_member's_sign": {"agree": 2, "disagree": 0}, "on_each_pair's_order": {"agree": 1, "disagree": 0}}, "RPBE against r²SCAN+rVV10": {"on_each_member's_sign": {"agree": 2, "disagree": 0}, "on_each_pair's_order": {"agree": 1, "disagree": 0}, "mean_difference": 0.065, "mean_absolute_difference_as_percent_of_the_mean_size": 17.3, "mean_absolute_difference_in_changes_between_members_as_percent_of_their_mean_size": 9.3}, "rev-vdW-DF2 against r²SCAN+rVV10": {"on_each_member's_sign": {"agree": 2, "disagree": 0}, "on_each_pair's_order": {"agree": 1, "disagree": 0}, "mean_difference": 0.02, "mean_absolute_difference_as_percent_of_the_mean_size": 16.0, "mean_absolute_difference_in_changes_between_members_as_percent_of_their_mean_size": 16.0}, "HSE06 against r²SCAN+rVV10": {"on_each_member's_sign": {"agree": 2, "disagree": 0}, "on_each_pair's_order": {"agree": 1, "disagree": 0}, "mean_difference": -0.09, "mean_absolute_difference_as_percent_of_the_mean_size": 24.0, "mean_absolute_difference_in_changes_between_members_as_percent_of_their_mean_size": 13.3}}}, {"quantity": "the rise of the vacuum level over the slab's inside, in eV", "methods_and_checks": ["r²SCAN+rVV10, on the lowest structures that a search on learned potentials and DFT's relaxations found. A mean or a change counts from the starting surface. RPBE, rev-vdW-DF2 and HSE06 are single points on the r²SCAN+rVV10 structures and lattice, and of those only rev-vdW-DF2 has dispersion. The cell keeps the untreated lattice, so a modified layer can be strained. Energies have no zero-point, thermal or spin–orbit terms, and none is a barrier. These values haven't been checked against measurements. A rebuilt layer's shift of levels depends on the structure that its search ended in, which all the methods share. In 76 such layers a second search moved it by a mean 22% (0.24 eV) in r²SCAN+rVV10, and by up to 2 eV, with a change of sign. It moved 78 plain overlayers' shifts by a mean 4%, and seven of those by 0.05 to 0.5 eV."], "members": [{"member": "bare bixbyite In₂O₃(111), at 10.1 per nm²", "r²SCAN+rVV10": 1.18, "RPBE": 1.12, "rev-vdW-DF2": 0.94, "HSE06": 1.25}, {"member": "bare bixbyite Y₂O₃(111), at 9.3 per nm²", "r²SCAN+rVV10": 1.55, "RPBE": 1.5, "rev-vdW-DF2": 1.4, "HSE06": 1.58}], "agreement": {"margin": 0.03, "all methods": {"on_each_member's_sign": {"agree": 2, "disagree": 0}, "on_each_pair's_order": {"agree": 1, "disagree": 0}}, "RPBE against r²SCAN+rVV10": {"on_each_member's_sign": {"agree": 2, "disagree": 0}, "on_each_pair's_order": {"agree": 1, "disagree": 0}, "mean_difference": -0.055, "mean_absolute_difference_as_percent_of_the_mean_size": 4.0, "mean_absolute_difference_in_changes_between_members_as_percent_of_their_mean_size": 2.7}, "rev-vdW-DF2 against r²SCAN+rVV10": {"on_each_member's_sign": {"agree": 2, "disagree": 0}, "on_each_pair's_order": {"agree": 1, "disagree": 0}, "mean_difference": -0.195, "mean_absolute_difference_as_percent_of_the_mean_size": 14.3, "mean_absolute_difference_in_changes_between_members_as_percent_of_their_mean_size": 24.3}, "HSE06 against r²SCAN+rVV10": {"on_each_member's_sign": {"agree": 2, "disagree": 0}, "on_each_pair's_order": {"agree": 1, "disagree": 0}, "mean_difference": 0.05, "mean_absolute_difference_as_percent_of_the_mean_size": 3.7, "mean_absolute_difference_in_changes_between_members_as_percent_of_their_mean_size": 10.8}}}]}